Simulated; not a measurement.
{"property": "nucleation of a metal on a surface: a small cluster, flat against heaped", "metal": "W", "atoms": 3, "substrate": "Ta(110)", "series": ["W clusters on Ta(110), by the number of atoms", "Clusters of 3 atoms on Ta(110), by the metal", "Clusters of 3 W atoms, by the substrate"], "slab": "The slab was cut from the bulk crystal, and its lowest 48 atoms are held. Its cell has 96 atoms.", "method": "Plane-wave PAW DFT, with a dipole correction, a 3×3 k-mesh and 0.15 eV of Gaussian smearing, from which the energies are extrapolated to none. r²SCAN+rVV10 (cutoff 450 eV) chose the structures. RPBE (420 eV) and PBEsol (420 eV) relaxed those again wherever they give a value, with no wider search. Each of these has its own lattice constant. In the DFT code each final energy had a search for lower electronic states with collinear spins, which doesn't try every magnetic order. There is no spin–orbit, zero-point or thermal term, and no vibrations were calculated. The free atom is in each method's lowest state, which needn't be the real atom's.", "search": "The learned potentials PET-MAD-S v1.6.0 and PET-OMat-S v1.0.0 (with D3) relaxed 200 random, grown and altered starts, and any that split or came within 4.3 Å of its periodic image was dropped. r²SCAN+rVV10 at 450 eV on a 2×2 k-mesh shifted off Γ began to relax 3 of their low structures, and went on with 1, of which 1 had the full settings. A potential also chose some of the relaxations' steps, but every structure here ends on DFT's own forces (at most 0.06 eV/Å, or 0.08 in the other relaxed methods).", "definitions": "A cluster is heaped if an atom sits on top of others, or stands over 1.2 Å above one and clearly further from the slab, so an upright one counts. Any other is called flat, and can be tilted, puckered or even three-dimensional. Either may be a saddle. One under which a bond of the slab has parted counts apart, as reacted. Reactions, alloying and defects weren't searched for. But for their difference, the energies are of the lower of flat and heaped, and a positive binding is a gain.", "known_errors": "This method missed our own marks against measurements. In r²SCAN+rVV10, dimers' binding on metals had a median error of 47% (0.09 eV; always guessing the measured median gives 34%), too strong in 6 of 14, with the right sign in 10 of 11 changes over 0.1 eV. Lone atoms' binding, nearly all on metals, had a median error of 26% (0.53 eV; always guessing the measured median gives 15%), too strong in 21 of 26, with the right sign in 48 of 62 changes over 0.1 eV. Whether the flat cluster of six is the lower gave the observed wetting in 50 of 59 pairs, and wrongly said 'wets' in 9 and 'does not wet' in 0, while guessing that metals alone are wetted gets 50. No nitride, silica or passivated face was among these. A search of twice the effort from another seed, on 25 random pairs of this sort, ended over 0.1 eV lower for 8 of 129 structures and as much higher for 1 (by at most 1.2 eV, or 11% of that one's binding against free atoms). It found 6 forms that the first hadn't, and missed 3. With a denser mesh (and a metal one layer thicker) or a wider sheet, the binding per atom of 12 clusters of four against free atoms moved by at most 0.09 eV (2%). Heaped less flat moved by at most 0.11 eV (10% of its mean size), but for one case whose new search missed the lowest heap, by 2.0 eV.", "energies_eV": {"binding per atom, against lone adatoms": {"r²SCAN+rVV10": 0.47, "RPBE": 0.39, "PBEsol": 0.51}, "binding of the last atom, against a lone adatom": {"r²SCAN+rVV10": 0.92, "RPBE": 0.73, "PBEsol": 0.96}, "energy per atom over the bulk metal": {"r²SCAN+rVV10": 1.39, "RPBE": 1.18, "PBEsol": 1.4}, "binding per atom, against free atoms": {"r²SCAN+rVV10": 6.96, "RPBE": 6.47, "PBEsol": 7.75}}, "agreement_on_the_sign": {"binding per atom, against lone adatoms": "all 3 methods agree"}, "forms_not_found": {"heaped": "The potentials' search gave no heaped structure, so DFT tried none."}, "structures_in_r²SCAN+rVV10": {"surface_cell_ang": [[11.41, -8.07], [7.61, 10.76]], "flat": {"shape": "planar", "raised_atoms": 0, "distances_between_neighbours_ang": [2.53, 2.54, 2.73], "each_atom's_nearest_in_the_slab_ang": ["Ta 2.48, Ta 2.70", "Ta 2.48, Ta 2.70", "Ta 2.58, Ta 2.58"], "heights_over_the_clean_slab's_highest_atom_but_H_ang": [1.89, 1.89, 2.06], "largest_move_of_a_slab_atom_but_H_ang": 0.18, "bader_charge_e": -1.29, "atoms'_Hirshfeld_moments_muB": [0.0, 0.0, 0.0], "moment_of_the_cell_muB": 0.0, "work_function_eV": 4.53, "binding_within_the_cluster_lifted_off_and_frozen_eV": 6.35, "binding_of_that_frozen_cluster_to_the_slab_eV": 14.53, "distance_to_its_periodic_image_ang": 10.4, "atoms_from_its_middle_ang": ["W 0.21 1.52 -0.06", "W -1.37 -0.71 -0.05", "W 1.16 -0.82 0.11"], "nearest_slab_atoms_ang": ["Ta -0.54 0.38 -2.12", "Ta 0.42 -2.31 -1.86", "Ta 2.32 0.38 -1.86", "Ta 1.42 3.07 -1.91", "Ta -2.43 -2.36 -1.91", "Ta -1.51 3.11 -1.86", "Ta -3.43 0.38 -1.86", "Ta 3.32 -2.35 -1.89"]}}, "lone_adatom": {"binding_against_the_free_atom_eV": {"r²SCAN+rVV10": 6.49, "RPBE": 6.09, "PBEsol": 7.24}, "in_r²SCAN+rVV10": {"each_atom's_nearest_in_the_slab_ang": ["Ta 2.48, Ta 2.48, Ta 2.78, Ta 2.78"], "heights_over_the_clean_slab's_highest_atom_but_H_ang": [1.67], "largest_move_of_a_slab_atom_but_H_ang": 0.14, "bader_charge_e": -0.68, "atoms'_Hirshfeld_moments_muB": [0.0], "moment_of_the_cell_muB": 0.0, "work_function_eV": 4.76}}, "free_atom's_unpaired_electrons": {"r²SCAN+rVV10": 6.0, "RPBE": 6.0, "PBEsol": 6.0}, "bulk_metal_cohesive_energy_eV": {"r²SCAN+rVV10": 8.35, "RPBE": 7.65, "PBEsol": 9.14}, "clean_slab_in_r²SCAN+rVV10": {"work_function_eV": 4.99}, "other_runs": "Those of the lone adatom, the clean slab and the other references are in this pair's record of two atoms, and each smaller cluster's in its own.", "run_times": ["search for a cluster's structures on the learned potential PET-MAD-S v1.6.0 (99 atoms): 384 s on 8 vCPUs (AMD EPYC).", "search for a cluster's structures on the learned potential PET-OMat-S v1.0.0 (99 atoms): 303 s on 8 vCPUs (AMD EPYC).", "r²SCAN+rVV10 points of a first look at a cluster (first steps chosen on PET-MAD-S v1.6.0, corrected to them), in the DFT code, 2 runs (99 atoms): 376 to 483 s each on 32 vCPUs (AMD EPYC).", "r²SCAN+rVV10 points of a first look at a cluster (first steps chosen on PET-OMat-S v1.0.0, corrected to them), in the DFT code (99 atoms): 439 s on 32 vCPUs (AMD EPYC).", "r²SCAN+rVV10 points that relax a cluster, with the search for lower states (first steps chosen on PET-OMat-S v1.0.0, corrected to them), in the DFT code (99 atoms): 1,231 s on 32 vCPUs (AMD EPYC).", "RPBE points that relax a cluster, with the search for lower states (first steps chosen on PET-OMat-S v1.0.0, corrected to them), in the DFT code (99 atoms): 518 s on 32 vCPUs (Intel Xeon).", "PBEsol points that relax a cluster, with the search for lower states (first steps chosen on PET-OMat-S v1.0.0, corrected to them), in the DFT code (99 atoms): 456 s on 32 vCPUs (AMD EPYC).", "r²SCAN+rVV10 single points of a cluster lifted off its slab, with the search for lower states, in the DFT code (3 atoms): 138 s on 8 vCPUs (Intel Xeon)."]}